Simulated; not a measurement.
{"material": "Pbam Y₄C₅(110) on C2/c SrGeO₃(10-1)", "family": "metals on semiconductors and insulators", "design": {"substrate": "SrGeO3", "film": "Y4C5", "fit": 1}, "method": "One abrupt interface between two stoichiometric slabs in vacuum, at 0 K, with the film strained to the substrate. Indices are on the axes of each space group's standard setting. Each crystal was relaxed beforehand in r²SCAN+rVV10 in VASP. The learned potential PET-MAD ranked its faces and endings, and with D3 chose the arrangement, and but for magnetic metals and some other magnets set the film's thinning and inner displacements and each slab's far face, which DFT holds as they are. r²SCAN+rVV10 in our DFT code (PAW, 480 eV, dipole correction) relaxed up to 6 Å on each side of the interface, and the same atoms of each slab alone, for up to three pairs of endings. The values are those of the pair with the highest work of separation less the cost of its two cuts, which is the potential's less what the bare slabs gain in DFT. Band edges are those of the unstrained bulk crystals in HSE06, plus any spin–orbit shift from r²SCAN in VASP, lined up by the atoms' potentials in each slab's middle, and followed to the interface along any field there.", "check_against_measurements": {"summary": "The barriers were compared with published measurements on 249 pairs, whatever face was measured and with a pair's two barriers related by its measured gap, and were 0.45 eV off for electrons and 0.53 for holes (root mean square), with the largest misses on wide gaps. Their differences between two substrates under one metal beat predicting none, though for electrons only narrowly without the gaps of over 5 eV, but those between two metals on one substrate didn't: they were 0.44 eV off against 0.38, though 70% of those measured at 0.2 eV or more had the right sign. The works were compared with those of 62 pairs, mostly from liquid drops on ceramics or glass and then raised by 28% (the median by which the solid metals' calculated surface energies exceed their liquids' measured surface tensions), and were 0.76 J/m² too high on average, most of all on nitrides, SiC and diamond, and their differences were worse than predicting none (1.04 against 0.54 J/m²). The dipole is unchecked. Where two metals' barriers were calculated to differ by 0.65 eV or more, the measured difference was typically a third of that, so a ranking of metals is the calculation's, and may not hold in real contacts. The 25 electron barriers that were calculated at 0.6 eV or less, with 1.5 eV or more for holes, were 0.5 eV too low on average. About a fifth of the library was added after this comparison: most of its magnets, ordered alloys and semimetals, every crystal of over 24 atoms, and those with Pr, Nd or a noble gas. Eleven electron barriers with those metals, seven of them Cr's, were then 0.77 eV off, or 0.43 without Cr on BN, which was 2.2 eV too low. Three more were stopped unfinished.", "properties": {"electron barrier": {"bar": "missed, with an error in a change of substrate of 0.63 eV, against a bar of 0.40 and 1.31 for predicting no change", "least_change_taken_as_resolved": "0.65 eV"}, "hole barrier": {"bar": "missed, with an error in a change of substrate of 0.80 eV, against a bar of 0.40 and 1.71 for predicting no change", "least_change_taken_as_resolved": "0.8 eV"}}, "failed": {"a barrier's change between two metals on one substrate": "an error of 0.44 eV, against a bar of 0.40 and 0.38 for predicting no change", "work of separation": "an error in a change of 1.04 J/m², against a bar of 0.45 and 0.54 for predicting no change"}}, "known_limit": "Against measurements of liquid metals on crystals with a gap, this method's works of separation did worse than predicting no change. They are those of ideal, clean faces, and can be many times the measured ones, above all on diamond, SiC and nitrides.", "warnings": ["Only those faces of SrGeO₃ that have small cells were tried, so it may have one of lower energy.", "Nothing tests how far the two crystals would react in time, or whether this interface could be grown. Other faces, endings or oxygen contents can give very different values."], "caution": "Some of these results are doubtful; see the notes after them.", "substrate": {"formula": "SrGeO3", "space_group": "C2/c", "lattice_lengths_A": [12.496, 7.228, 11.258], "face": "(10-1)", "cells_in_the_ending": 1, "outer_planes_before_relaxing": "O₂, Sr₂Ge₂ at 1.3 Å, O₄ at 1.7 Å, O₂ at 1.9 Å", "on_the_relaxed_bare_face": "each element's outermost atom lies at a depth of 0.0 Å for O, 1.1 Å for Sr and 1.3 Å for Ge", "hse06_gap_eV": 5.27, "r2scan_rvv10_gap_without_spin_orbit_coupling_eV": 4.02, "spin_orbit_coupling_included": true, "bare_ionisation_energy_eV": 8.08, "bare_electron_affinity_eV": 2.81}, "film": {"formula": "Y4C5", "space_group": "Pbam", "lattice_lengths_A": [6.567, 11.939, 3.661], "face": "(110)", "cells_in_the_ending": 1, "outer_planes_before_relaxing": "C, C at 0.4 Å, Y₂ at 0.8 Å, YC at 1.3 Å", "on_the_relaxed_bare_face": "each element's outermost atom lies at a depth of 0.0 Å for C and 0.7 Å for Y", "note": "The lattice lengths are the unstrained crystal's, and the bare levels the strained film's.", "bare_work_function_eV": 3.68}, "fit": "2 cells of Y₄C₅(110) on 1 of SrGeO₃(10-1), with [001] along [010], in 97.3 Å² and 192 atoms; the film is strained by −1.2% and −1.3% in the plane and +1.2% along its normal", "values": {"electron_barrier_eV": 0.41, "hole_barrier_eV": 4.86, "work_of_separation_J_per_m2": 1.27, "shortest_distance_across_A": 2.25, "interface_dipole_eV": 0.46}, "standard_errors": {"electron_barrier_eV": 0.2, "hole_barrier_eV": 0.2, "interface_dipole_eV": 0.2}, "definitions": {"electron_barrier_eV": "The substrate's conduction edge less the Fermi level.", "hole_barrier_eV": "The Fermi level less the substrate's valence edge.", "work_of_separation_J_per_m2": "The energy to part the interface into two relaxed slabs, with the film still strained.", "shortest_distance_across_A": "The shortest distance between an atom of the substrate and one of the film.", "interface_dipole_eV": "How far joining raises the film's levels against the substrate's, from where a common vacuum level puts them.", "standard_errors": "Rough allowances for tied endings, a field in a slab, charge in r²SCAN's bands or a semimetal's gap on the k-mesh. They aren't statistical, and leave out the method's own error."}, "search": ["the learned potential PET-MAD, with D3's dispersion, relaxed 32 placings, and has a work of separation of 1.48 J/m² for this one", "SrGeO₃ ends, before relaxing and in one cell of its face, in O₂, Sr₂Ge₂ at 1.3 Å, O₄ at 1.7 Å, O₂ at 1.9 Å", "Y₄C₅ ends, before relaxing and in one cell of its face, in C, C at 0.4 Å, Y₂ at 0.8 Å, YC at 1.3 Å"], "other_endings": [], "bonding": "shortest distance across 2.25 Å (C–Ge, the film's atom first); contacts within 1.17 times their covalent radii and 0.7 Å of both atoms' shortest: C–Ge 1.0 per nm² at 2.25 Å, Y–O 7.2 per nm² at 2.29–2.95 Å, C–Sr 2.1 per nm² at 2.71–2.84 Å", "structure": {"cell_A": [[7.228, 0.0, 0.0], [0.0, 13.456, 0.0], [0.0, 0.0, 44.8]], "symbols": "O O Sr Sr Ge Ge O O O O O O Sr Sr Ge Ge O O O O O O O O Ge Ge Sr Sr O O O O Sr Sr Ge Ge O O O O O O Sr Sr Ge Ge O O O O O O O O Ge Ge Sr Sr O O O O Sr Sr Ge Ge O O O O O O Sr Sr Ge Ge O O O O O O O O Ge Ge Sr Sr O O O O Sr Sr Ge Ge O O O O O O Sr Sr Ge Ge O O O O O O O O Ge Ge Sr Sr O O C C Y Y C Y C Y C C Y C Y C Y Y C C C C Y Y C Y C Y C C Y C Y C Y Y C C C C Y Y C Y C Y C C Y C Y C Y Y C C C C Y Y C Y C Y C C Y C Y C Y Y C C", "substrate_atoms": 120, "positions_from_the_learned_potential_A": [[2.7, 3.59, 6.87], [0.89, 10.3, 6.87], [1.97, 8.47, 8.02], [1.65, 1.73, 8.01], [3.21, 4.61, 8.11], [0.4, 11.33, 8.11], [5.85, 11.42, 8.4], [4.99, 4.68, 8.4], [6.72, 2.32, 8.64], [4.13, 9.05, 8.63], [2.81, 6.24, 8.51], [0.81, 12.97, 8.5], [5.49, 0.27, 9.56], [5.35, 6.99, 9.56], [4.81, 10.39, 9.43], [6.03, 3.67, 9.43], [1.11, 10.46, 9.57], [2.51, 3.73, 9.58], [0.65, 7.8, 10.18], [2.96, 1.07, 10.18], [4.06, 11.61, 10.39], [6.78, 4.89, 10.38], [5.05, 2.77, 10.66], [5.79, 9.5, 10.67], [0.34, 9.39, 10.78], [3.27, 2.66, 10.78], [1.72, 5.7, 11.05], [1.89, 12.43, 11.05], [6.57, 13.26, 11.62], [4.28, 6.53, 11.62], [0.68, 10.19, 12.26], [2.93, 3.46, 12.27], [5.46, 4.34, 12.77], [5.39, 11.07, 12.77], [6.88, 0.68, 13.06], [3.97, 7.41, 13.06], [2.17, 7.32, 13.21], [1.44, 0.59, 13.21], [3.18, 11.9, 13.41], [0.44, 5.17, 13.41], [6.53, 2.29, 13.56], [4.32, 9.01, 13.56], [1.81, 9.78, 14.37], [1.81, 3.05, 14.37], [1.12, 6.41, 14.37], [2.49, 13.14, 14.37], [4.71, 6.41, 14.37], [6.13, 13.14, 14.37], [4.32, 3.81, 15.18], [6.53, 10.54, 15.18], [0.44, 7.65, 15.33], [3.18, 0.93, 15.33], [1.44, 12.23, 15.52], [2.17, 5.51, 15.52], [3.97, 5.41, 15.67], [6.88, 12.14, 15.67], [5.39, 1.76, 15.97], [5.46, 8.48, 15.97], [2.94, 9.33, 16.51], [0.68, 2.6, 16.51], [4.29, 6.31, 17.1], [6.55, 13.04, 17.1], [1.84, 0.43, 17.64], [1.77, 7.16, 17.64], [3.26, 10.23, 17.94], [0.35, 3.5, 17.94], [5.79, 3.41, 18.09], [5.06, 10.14, 18.09], [6.79, 7.99, 18.28], [4.05, 1.26, 18.28], [2.91, 11.83, 18.43], [0.7, 5.1, 18.43], [5.42, 5.87, 19.24], [5.42, 12.59, 19.24], [4.74, 2.5, 19.24], [6.11, 9.23, 19.24], [1.1, 2.5, 19.24], [2.52, 9.23, 19.24], [0.7, 13.36, 20.05], [2.91, 6.63, 20.05], [4.05, 3.74, 20.2], [6.79, 10.47, 20.2], [5.06, 8.32, 20.39], [5.79, 1.6, 20.39], [0.35, 1.5, 20.55], [3.26, 8.23, 20.55], [1.77, 11.3, 20.84], [1.84, 4.57, 20.84], [6.49, 5.37, 21.61], [4.25, 12.12, 21.39], [0.67, 2.41, 21.97], [2.88, 9.07, 22.0], [5.55, 10.04, 22.49], [5.32, 3.18, 22.41], [6.91, 6.3, 22.98], [3.91, 12.95, 22.85], [2.12, 12.82, 23.05], [1.46, 6.09, 23.18], [3.21, 3.99, 23.32], [0.54, 10.66, 23.72], [6.62, 7.95, 23.37], [4.17, 1.14, 23.32], [1.77, 1.85, 23.94], [1.86, 8.58, 24.12], [1.23, 12.06, 24.44], [2.52, 5.18, 24.33], [4.75, 12.04, 24.11], [6.27, 5.57, 24.52], [4.17, 9.53, 24.59], [6.43, 2.74, 24.69], [0.42, 13.42, 25.11], [3.2, 6.44, 25.25], [1.51, 4.13, 25.44], [2.46, 11.74, 25.7], [4.1, 10.98, 25.54], [6.95, 4.2, 25.39], [5.22, 7.66, 25.57], [5.46, 0.66, 25.47], [5.02, 12.0, 26.66], [6.67, 4.4, 27.11], [6.85, 11.82, 37.86], [6.86, 10.56, 37.93], [5.05, 3.66, 37.33], [6.85, 8.16, 37.24], [6.85, 5.8, 36.86], [6.86, 0.62, 36.83], [6.86, 4.66, 36.16], [5.05, 10.97, 36.2], [5.05, 1.87, 35.72], [5.04, 8.58, 35.69], [5.04, 6.19, 35.07], [6.86, 12.47, 35.1], [6.85, 3.03, 34.45], [6.85, 11.46, 34.23], [6.85, 8.93, 33.95], [5.05, 0.15, 33.86], [6.85, 6.6, 33.43], [6.85, 5.32, 33.07], [6.86, 1.49, 32.41], [6.86, 0.22, 32.03], [5.05, 6.68, 31.62], [6.87, 11.35, 31.49], [6.89, 8.83, 31.26], [6.84, 3.74, 31.06], [6.88, 7.84, 30.37], [5.04, 0.63, 30.39], [5.01, 4.97, 29.83], [5.06, 11.67, 29.84], [5.1, 9.31, 29.33], [6.84, 2.12, 29.32], [6.85, 6.14, 28.73], [6.79, 1.07, 28.47], [6.78, 12.06, 28.11], [5.06, 3.24, 28.22], [6.92, 9.6, 27.47], [6.98, 8.33, 27.52], [3.24, 11.82, 37.86], [3.24, 10.56, 37.93], [1.43, 3.66, 37.33], [3.23, 8.16, 37.24], [3.23, 5.8, 36.86], [3.24, 0.62, 36.83], [3.24, 4.66, 36.16], [1.43, 10.97, 36.2], [1.43, 1.87, 35.72], [1.43, 8.58, 35.69], [1.43, 6.19, 35.07], [3.24, 12.47, 35.1], [3.24, 3.03, 34.45], [3.24, 11.46, 34.23], [3.24, 8.93, 33.95], [1.43, 0.15, 33.86], [3.24, 6.6, 33.43], [3.24, 5.32, 33.07], [3.23, 1.5, 32.4], [3.22, 0.22, 32.02], [1.44, 6.69, 31.62], [3.24, 11.35, 31.49], [3.26, 8.84, 31.24], [3.2, 3.76, 31.03], [3.25, 7.83, 30.37], [1.41, 0.61, 30.34], [1.42, 4.95, 29.77], [1.43, 11.66, 29.77], [1.5, 9.32, 29.25], [3.19, 2.14, 29.31], [3.22, 6.23, 28.71], [3.24, 1.1, 28.47], [3.25, 12.13, 28.15], [1.35, 3.22, 28.11], [3.43, 9.69, 27.36], [3.37, 8.43, 27.59]], "relaxed_positions_A": [[2.7, 3.59, 6.87], [0.89, 10.3, 6.87], [1.97, 8.47, 8.02], [1.65, 1.73, 8.01], [3.21, 4.61, 8.11], [0.4, 11.33, 8.11], [5.85, 11.42, 8.4], [4.99, 4.68, 8.4], [6.72, 2.32, 8.64], [4.13, 9.05, 8.63], [2.81, 6.24, 8.51], [0.81, 12.97, 8.5], [5.49, 0.27, 9.56], [5.35, 6.99, 9.56], [4.81, 10.39, 9.43], [6.03, 3.67, 9.43], [1.11, 10.46, 9.57], [2.51, 3.73, 9.58], [0.65, 7.8, 10.18], [2.96, 1.07, 10.18], [4.06, 11.61, 10.39], [6.78, 4.89, 10.38], [5.05, 2.77, 10.66], [5.79, 9.5, 10.67], [0.34, 9.39, 10.78], [3.27, 2.66, 10.78], [1.72, 5.7, 11.05], [1.89, 12.43, 11.05], [6.57, 13.26, 11.62], [4.28, 6.53, 11.62], [0.68, 10.19, 12.26], [2.93, 3.46, 12.27], [5.46, 4.34, 12.77], [5.39, 11.07, 12.77], [6.88, 0.68, 13.06], [3.97, 7.41, 13.06], [2.17, 7.32, 13.21], [1.44, 0.59, 13.21], [3.18, 11.9, 13.41], [0.44, 5.17, 13.41], [6.53, 2.29, 13.56], [4.32, 9.01, 13.56], [1.81, 9.78, 14.37], [1.81, 3.05, 14.37], [1.12, 6.41, 14.37], [2.49, 13.14, 14.37], [4.71, 6.41, 14.37], [6.13, 13.14, 14.37], [4.32, 3.81, 15.18], [6.53, 10.54, 15.18], [0.44, 7.65, 15.33], [3.18, 0.93, 15.33], [1.44, 12.23, 15.52], [2.17, 5.51, 15.52], [3.97, 5.41, 15.67], [6.88, 12.14, 15.67], [5.39, 1.76, 15.97], [5.46, 8.48, 15.97], [2.94, 9.33, 16.51], [0.68, 2.6, 16.51], [4.29, 6.31, 17.1], [6.55, 13.04, 17.1], [1.84, 0.43, 17.64], [1.77, 7.16, 17.64], [3.26, 10.23, 17.94], [0.35, 3.5, 17.94], [5.79, 3.41, 18.09], [5.06, 10.14, 18.09], [6.79, 7.99, 18.28], [4.05, 1.26, 18.28], [2.91, 11.83, 18.43], [0.7, 5.1, 18.43], [5.42, 5.87, 19.24], [5.42, 12.59, 19.24], [4.74, 2.5, 19.24], [6.11, 9.23, 19.24], [1.1, 2.5, 19.24], [2.52, 9.23, 19.24], [0.7, 13.36, 20.05], [2.91, 6.63, 20.05], [4.05, 3.74, 20.2], [6.79, 10.47, 20.2], [5.06, 8.32, 20.39], [5.79, 1.6, 20.39], [0.35, 1.5, 20.55], [3.26, 8.23, 20.55], [1.77, 11.3, 20.84], [1.84, 4.57, 20.84], [6.45, 5.41, 21.5], [4.24, 12.14, 21.34], [0.69, 2.42, 21.95], [2.86, 9.1, 21.96], [5.54, 10.07, 22.52], [5.32, 3.22, 22.45], [6.88, 6.32, 22.89], [3.9, 12.97, 22.81], [2.12, 12.87, 22.97], [1.42, 6.11, 23.02], [3.16, 4.04, 23.15], [0.55, 10.7, 23.57], [6.59, 7.95, 23.32], [4.19, 1.16, 23.25], [1.78, 1.9, 24.0], [1.84, 8.61, 24.12], [1.22, 12.08, 24.35], [2.52, 5.24, 24.19], [4.72, 12.03, 24.07], [6.18, 5.5, 24.37], [4.19, 9.52, 24.54], [6.52, 2.71, 24.65], [0.39, 13.41, 25.04], [3.17, 6.59, 24.98], [1.49, 4.25, 25.31], [2.42, 11.69, 25.62], [4.08, 10.94, 25.55], [6.93, 4.22, 25.34], [5.22, 7.62, 25.53], [5.43, 0.68, 25.43], [5.01, 12.03, 26.61], [6.72, 4.4, 27.06], [6.87, 11.8, 37.86], [6.87, 10.54, 37.94], [5.06, 3.64, 37.33], [6.86, 8.14, 37.25], [6.86, 5.78, 36.87], [6.87, 0.6, 36.83], [6.87, 4.64, 36.16], [5.06, 10.95, 36.2], [5.06, 1.85, 35.73], [5.06, 8.56, 35.7], [5.06, 6.17, 35.08], [6.87, 12.45, 35.11], [6.87, 3.01, 34.46], [6.86, 11.44, 34.24], [6.87, 8.9, 33.96], [5.06, 0.12, 33.87], [6.87, 6.58, 33.44], [6.87, 5.3, 33.07], [6.86, 1.47, 32.39], [6.86, 0.2, 32.0], [5.06, 6.67, 31.59], [6.88, 11.34, 31.44], [6.9, 8.86, 31.19], [6.87, 3.75, 31.04], [6.89, 7.81, 30.37], [5.05, 0.6, 30.37], [5.04, 4.93, 29.83], [5.06, 11.66, 29.78], [5.1, 9.31, 29.29], [6.87, 2.12, 29.25], [6.86, 6.13, 28.7], [6.81, 1.01, 28.52], [6.78, 12.05, 28.06], [5.05, 3.25, 28.19], [6.93, 9.6, 27.42], [6.99, 8.33, 27.46], [3.25, 11.8, 37.86], [3.26, 10.54, 37.94], [1.45, 3.64, 37.33], [3.25, 8.14, 37.25], [3.25, 5.78, 36.87], [3.26, 0.6, 36.83], [3.26, 4.64, 36.16], [1.45, 10.95, 36.2], [1.44, 1.85, 35.73], [1.44, 8.56, 35.7], [1.44, 6.17, 35.08], [3.25, 12.45, 35.11], [3.25, 3.01, 34.46], [3.25, 11.44, 34.24], [3.25, 8.9, 33.96], [1.45, 0.12, 33.87], [3.25, 6.58, 33.44], [3.25, 5.3, 33.07], [3.25, 1.47, 32.42], [3.24, 0.22, 32.0], [1.45, 6.69, 31.58], [3.25, 11.35, 31.45], [3.26, 8.89, 31.2], [3.23, 3.77, 31.02], [3.26, 7.82, 30.38], [1.42, 0.59, 30.34], [1.43, 4.93, 29.75], [1.44, 11.64, 29.74], [1.51, 9.32, 29.2], [3.21, 2.16, 29.3], [3.25, 6.24, 28.69], [3.26, 1.08, 28.52], [3.24, 12.16, 28.12], [1.41, 3.25, 28.08], [3.43, 9.7, 27.31], [3.39, 8.44, 27.54]], "largest_force_eV_per_A": 0.073}, "notes_on_the_results": {"warnings": ["The Fermi level has reached r²SCAN's own conduction band, whose carriers hold it back, so the barriers are less sure. The edges are read just behind the relaxed atoms."]}, "run_times": ["structure search with the learned potential PET-MAD and D3 (192 atoms): 410 s on 16 vCPUs (Intel Xeon).", "r²SCAN+rVV10 potentials and edges of a bulk crystal in our DFT code (30 atoms): 19 s on 16 vCPUs (AMD EPYC).", "HSE06 band edges of a bulk crystal in our DFT code (30 atoms): 25 s on 60 vCPUs (Intel Xeon).", "r²SCAN+rVV10 relaxation of a slab in our DFT code, 3 runs (72 to 192 atoms): 59 to 632 s each on 16 vCPUs (Intel Xeon).", "r²SCAN+rVV10 single point of a slab in our DFT code (192 atoms): 371 s on 60 vCPUs (AMD EPYC).", "r²SCAN+rVV10 single point of a slab in our DFT code, 2 runs (72 to 120 atoms): 76 to 647 s each on 16 vCPUs (Intel Xeon)."]}